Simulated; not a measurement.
{"formula": "ZrMnNi6", "space_group": "P4/mmm", "property": "orbital make-up of the electronic states", "method": {"name": "r²SCAN, with Löwdin's projections of the states", "program": "our DFT code", "known_error": "In our tests on 61 crystals, our DFT code and VASP agreed within 0.05 eV on a centre and 1 point on a share nine times in ten, but another choice of orbitals often changes a share by 10 to 60% of itself, and typically moves a centre by 0.1 eV, or by 0.3 for an early metal's d and 0.7 for a metal's p."}, "notes": ["Our DFT code projects the states on free atoms' orbitals, made orthogonal by Löwdin's method, and our own script averages over energy, so counts and shares are approximate.", "A shell's centre is the mean energy of the middle 80% of its filled states, over all its element's atoms, and its marks are the means around their 10% and 90% points. Its count includes its share of the bonds, so a formally empty shell has one too.", "Energies are from the Fermi level, and states are counted down to −12 eV, or −17 for Zr 4d. A shell may have gaps between its marks, so its centre is a mean and needn't be a level. Weight in a distant band can pull a mark far out, and the centre too.", "Densities of states are of both spins, and are converged to about 5%, except beside narrow peaks and in dips. Those at the Fermi level are averaged over about 0.1 eV, so beside a steep edge they take in its tail.", "The rest of the states lies in shells that aren't named, such as most elements' outer s, or in no orbital, as between the atoms. Most metals' empty p shells aren't projected on, so their neighbours' counts and shares take in part of that weight.", "The remaining notes are on the crystal's structure and ground state.", "r²SCAN can give a metal moments that are too large, or that the real one lacks, and can choose the wrong order."], "values": {"filled_shells": {"Zr 4d": {"electrons_per_atom": 3.3, "centre_eV": -3.14, "lower_mark_eV": -4.9, "upper_mark_eV": -1.0}, "Mn 3d": {"electrons_per_atom": 5.7, "centre_eV": -2.67, "lower_mark_eV": -4.6, "upper_mark_eV": -0.8}, "Ni 3d": {"electrons_per_atom": 8.8, "centre_eV": -2.09, "lower_mark_eV": -3.8, "upper_mark_eV": -0.8}}, "states_at_the_fermi_level_per_eV_per_atom": 0.54, "mean_states_per_eV_per_atom_in_ranges_from_the_fermi_level": {"−1.5 to 0 eV": 1.72, "−0.3 to 0 eV": 0.54, "0 to 0.3 eV": 0.56, "0 to 1.5 eV": 0.55}, "shares_at_the_fermi_level_percent": {"Ni 3d": 80, "Zr 4d": 5, "Mn 3d": 4, "the rest": 11}, "states_at_the_fermi_level_per_eV_per_atom_of_its_element": {"Zr 4d": 0.2, "Mn 3d": 0.19, "Ni 3d": 0.57}}, "structure": {"cell": {"a": 3.654, "c": 7.232}, "sites": [["Zr", "1a", 0, 0, 0], ["Mn", "1b", 0, 0, 0.5], ["Ni", "1c", 0.5, 0.5, 0], ["Ni", "1d", 0.5, 0.5, 0.5], ["Ni", "4i", 0, 0.5, 0.2622]], "relaxed_in": "r²SCAN", "starting_structure": "a guess, made by putting other elements into a known structure and scaling its cell"}, "ground_state": {"method": "r²SCAN", "program": "our DFT code", "energy_above_hull_meV_per_atom": 46, "magnetic_order": "ferromagnetic"}, "notes_on_the_results": {"notes": ["Within 1.5 eV of the Fermi level the density of states, per eV and atom and averaged over about 0.1 eV, is highest (2.98) at the lower end of that range. Within 1.5 eV of the Fermi level it is lowest (0.12) at +0.55 eV."]}, "run_times": {"this_property": ["Our DFT code, r²SCAN single point with density of states (8 atoms, 500 k-points, 2,916-point k-mesh for the density of states, spin-polarised): 35 s on 16 vCPUs (AMD EPYC)."]}}